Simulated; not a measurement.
{"property": "segregation of a dopant, solute or vacancy to a planar fault", "host": "Cu", "host_structure": "fcc", "fault": "top of the slip by 1/2[1 -1 0] on (1 1 0)", "guest": "Ni on a site of Cu", "series": ["Guests on sites of Cu at the top of the slip by 1/2[1 -1 0] on (1 1 0) in fcc Cu"], "definition": "A segregation energy is that of the cell with the guest at a site, less that with it at the reference, 10.8 Å from the fault's middle. A negative one means that the fault binds the guest. The crystal has slipped by 0.50 of the vector, where its energy is highest, so a negative one lowers the barrier to slip.", "method": "r²SCAN, with plane waves and PAW, in a fixed periodic cell of 136 sites, in which the faults lie 22 Å apart and the guest 8.8 Å from its images. The learned potential PET-MAD, which knows no charge, relaxed 15 starts, with the guest or its neighbours pushed off each site. r²SCAN relaxed every atom, from each ideal site, keeping each start's symmetry, with each atomic plane's centre held sideways. The plane waves faded out smoothly about a cutoff of 480 eV, with Gaussian smearing of 0.2 eV, and energies are taken to zero width. It was relaxed on 4×4×1 k-points, and its energy is on 7×7×2. The DFT code's search for lower electronic states ran on each final structure, on the coarser mesh, and included magnetic ones. PBEsol and RPBE repeated the main sites as single points on r²SCAN's structures, at 360 and 360 eV. The structures were scaled by 0.997 for PBEsol and 1.027 for RPBE, which brings the pure host to that functional's own volume. There is no spin–orbit coupling, and no vibration or temperature. Neighbours are listed out to 3.08 Å, or to 1.22 times the nearest one's distance if that is more.", "known_errors": "These segregation energies haven't been checked against measurements. Wider or longer cells, or denser k-meshes, moved the energies of ten substitutional solutes in nonmagnetic elemental metals by 0.005 eV (5%) on average, and at most by 0.02. Larger cells weren't tried in compounds. A search with three times the starts and no symmetry changed one of 13 cases drawn at random, none of them an interstitial, by over 0.01 eV. That was Ni in TiN, by 0.06, which can leave its site in several directions. A metal's expansion is an estimate, corrected by the finer mesh's stress and a guessed stiffness, and can differ by 0.05 Å from its relaxed structure's.", "segregation_energy_on_the_site_nearest_the_fault's_middle_eV": {"r2SCAN": 0.089, "PBEsol": 0.092, "RPBE": 0.078}, "agreement": "The methods agree on the sign. They span 0.014, or 16% of their mean size.", "lowest_site_near_the_fault": {"height_ang": -3.21, "segregation_energy_eV": {"r2SCAN": -0.001, "PBEsol": 0.0, "RPBE": 0.001}}, "sites": [{"height_ang": -0.75, "segregation_energy_eV": {"r2SCAN": 0.089, "PBEsol": 0.092, "RPBE": 0.078}, "r2SCAN": {"without_the_guest": {"neighbours_ang": "2 Cu at 2.328, 1 Cu at 2.465, 4 Cu at 2.476, 2 Cu at 2.528, 2 Cu at 2.932", "bader_charge_e": -0.02}, "neighbours_ang": "2 Cu at 2.313, 1 Cu at 2.453, 4 Cu at 2.463, 2 Cu at 2.509, 2 Cu at 2.906", "move_off_the_site_ang": 0.01, "bader_charge_e": -0.1, "segregation_on_the_coarser_mesh_eV": 0.091}}, {"height_ang": -1.9, "segregation_energy_eV": {"r2SCAN": 0.043, "PBEsol": 0.043, "RPBE": 0.036}, "r2SCAN": {"without_the_guest": {"neighbours_ang": "4 Cu at 2.476, 2 Cu at 2.528, 4 Cu at 2.551, 1 Cu at 2.557, 2 Cu at 2.932", "bader_charge_e": 0.01}, "neighbours_ang": "4 Cu at 2.468, 2 Cu at 2.514, 1 Cu at 2.526, 4 Cu at 2.534, 2 Cu at 2.936", "move_off_the_site_ang": 0.01, "bader_charge_e": -0.07, "segregation_on_the_coarser_mesh_eV": 0.041}}, {"height_ang": -3.21, "segregation_energy_eV": {"r2SCAN": -0.001, "PBEsol": 0.0, "RPBE": 0.001}, "r2SCAN": {"without_the_guest": {"neighbours_ang": "1 Cu at 2.465, 1 Cu at 2.514, 4 Cu at 2.520, 2 Cu at 2.528, 4 Cu at 2.551", "bader_charge_e": 0.0}, "neighbours_ang": "1 Cu at 2.450, 5 Cu at 2.507, 2 Cu at 2.516, 4 Cu at 2.538", "move_off_the_site_ang": 0.0, "bader_charge_e": -0.08, "segregation_on_the_coarser_mesh_eV": -0.003}}, {"height_ang": -9.52, "segregation_energy_eV": {"r2SCAN": 0.009}, "r2SCAN": {"without_the_guest": {"neighbours_ang": "12 Cu at 2.529", "bader_charge_e": 0.0}, "neighbours_ang": "12 Cu at 2.516", "move_off_the_site_ang": 0.0, "bader_charge_e": -0.08, "segregation_on_the_coarser_mesh_eV": 0.004}}, {"height_ang": 10.78, "role": "the reference", "stands_at_eV": 0.0, "r2SCAN": {"without_the_guest": {"neighbours_ang": "12 Cu at 2.529", "bader_charge_e": 0.0}, "neighbours_ang": "12 Cu at 2.516", "move_off_the_site_ang": 0.0, "bader_charge_e": -0.08}}], "relaxation_volume_at_the_reference_from_the_cell's_pressure_r2SCAN_ang3": -1.3, "clean_fault_r2SCAN": {"energy_mJ_per_m2": 772, "expansion_along_the_normal_ang": 0.07, "volume_for_each_site_ang3": 11.47}, "perfect_crystal_r2SCAN": {"space_group": "Fm-3m (225)", "unstrained_cell_to_which_the_indices_refer": {"a_ang": 3.576, "b_ang": 3.576, "c_ang": 3.576, "alpha": 90.0, "beta": 90.0, "gamma": 90.0}, "bulk_modulus_at_fixed_shape_and_sites_GPa": 162}, "structures_r2SCAN": {"about": "The atoms are those nearest the guest, in Å from it, with z along the fault's normal.", "cell_ang": [[5.057, -7.151, 0.0], [5.057, 7.151, 0.0], [0.0, -1.788, 21.56]], "at_a_height_of_-0.75_ang": ["Ni 0.000 0.000 0.000", "Cu 0.000 1.792 1.463", "Cu 0.000 -1.791 1.463", "Cu 0.000 0.001 -2.453", "Cu -1.254 -1.781 -1.147", "Cu 1.254 -1.781 -1.147", "Cu 1.254 1.783 -1.147", "Cu -1.254 1.783 -1.147", "Cu 2.509 0.001 -0.002", "Cu -2.509 0.001 -0.002", "Cu 1.258 0.001 2.620", "Cu -1.258 0.001 2.620", "Cu -2.529 -1.787 1.482", "Cu 2.529 -1.787 1.482", "Cu 2.529 1.790 1.482", "Cu -2.529 1.790 1.482", "Cu 2.527 0.001 -2.467", "Cu -2.527 0.001 -2.467", "Cu 0.000 -3.586 -0.008", "Cu 0.000 3.588 -0.006", "Cu -1.264 -1.786 -3.710", "Cu 1.264 -1.786 -3.710", "Cu 1.264 1.788 -3.710", "Cu -1.264 1.788 -3.710", "Cu 0.000 -1.787 3.935", "Cu 0.000 1.789 3.935", "Cu 3.788 1.784 -1.158", "Cu -3.788 1.784 -1.158", "Cu 0.000 -3.577 -2.468", "Cu 0.000 3.579 -2.466"], "at_the_reference": ["Ni 0.000 0.000 0.000", "Cu 0.000 0.000 -2.515", "Cu 1.258 -1.779 -1.257", "Cu 1.258 1.779 1.257", "Cu 0.000 0.000 2.515", "Cu -1.258 -1.779 -1.257", "Cu -1.258 1.779 1.257", "Cu 1.258 -1.779 1.257", "Cu 1.258 1.779 -1.257", "Cu -1.258 -1.779 1.257", "Cu -1.258 1.779 -1.257", "Cu 2.517 0.000 0.000", "Cu -2.517 0.000 0.000", "Cu 2.529 0.000 -2.527", "Cu 2.529 0.000 2.527", "Cu -2.529 0.000 -2.527", "Cu -2.529 0.000 2.527", "Cu 0.000 3.577 0.000", "Cu 0.000 -3.577 0.000", "Cu 1.264 -1.787 3.789", "Cu 1.264 -1.787 -3.789", "Cu 1.264 1.787 3.789", "Cu 1.264 1.787 -3.789", "Cu -1.264 -1.787 3.789", "Cu -1.264 -1.787 -3.789", "Cu -1.264 1.787 3.789", "Cu -1.264 1.787 -3.789", "Cu 0.000 -3.575 2.525", "Cu 0.000 3.575 -2.525", "Cu 3.791 -1.787 1.264"]}, "run_times": ["r²SCAN relaxation of the perfect crystal, in the DFT code (1 atoms): 12 s on 8 vCPUs (AMD EPYC).", "r²SCAN single points of the perfect crystal, in the DFT code (17 atoms): 338 s on 8 vCPUs (AMD EPYC).", "r²SCAN relaxations and single points along a slip, in the DFT code (17 atoms): 1,095 s on 16 vCPUs (AMD EPYC).", "a search of a guest's sites and forms on the learned potential PET-MAD (136 atoms): 58 s on 16 vCPUs (AMD EPYC).", "r²SCAN runs of the wide cell without a guest, in the DFT code, 2 runs (136 atoms): 151 to 1,100 s each on 16 vCPUs (Intel Xeon, Intel Xeon 6975P-C).", "r²SCAN relaxation and single point of a guest at one site, in the DFT code, 5 runs (136 atoms): 1,968 to 3,499 s each on 16 vCPUs (AMD EPYC 9755, AMD EPYC 9R45, Intel Xeon, Intel Xeon Platinum 8375C).", "PBEsol search for the perfect crystal's volume, in the DFT code (1 atoms): 4 s on 8 vCPUs (AMD EPYC).", "PBEsol single points on r²SCAN's structures, in the DFT code, 4 runs (136 atoms): 711 to 1,287 s each on 16 vCPUs (AMD EPYC, Intel Xeon).", "RPBE search for the perfect crystal's volume, in the DFT code (1 atoms): 6 s on 8 vCPUs (AMD EPYC).", "RPBE single points on r²SCAN's structures, in the DFT code, 4 runs (136 atoms): 796 to 1,309 s each on 16 vCPUs (AMD EPYC 9755, Intel Xeon)."]}